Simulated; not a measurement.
{"property": "how strain changes a point defect's energies", "host": "rutile SnO2", "formula": "SnO2", "defect": "C on a site of O", "symbol": "C_O", "method": "Plane-wave PAW DFT, in a supercell of 120 sites with one k-point away from Γ, Gaussian smearing of 0.01 eV and no symmetry, at 0 K and without vibrations, dispersion or spin–orbit coupling. Each charge starts from its own lowest site, structure and spin, which a search of many sites, rebonded shapes and random moves had found in r²SCAN and HSE06, without strain and with an older build. HSE06 relaxed the atoms to 0.005 eV/Å without strain, and to 0.01 at each strain of the series. DD-r²SCAN and r²SCAN each moved the atoms again, without strain. Each method has its own lattice and elastic constants, and its cutoff's middle is 510 eV in HSE06, 570 eV in DD-r²SCAN and 570 eV in r²SCAN. DD-r²SCAN is a dielectric-dependent global hybrid on r²SCAN, whose 24.3% of exact exchange is the inverse of r²SCAN's optical permittivity. G₀W₀ gives only the slope of the host's gap, on r²SCAN's orbitals and lattice and among 4×4×4 k-points, and warned that its gap or screening isn't converged. Each relaxed cell was searched for lower electronic states, with an open shell's net spin held. A strained one starts from the unstrained structure and magnetic order, so another form may come lower under strain. Dipoles come from the stress less the perfect supercell's, averaged over the defect's own symmetry. Charged formation energies have Kumagai and Oba's correction, with r²SCAN's static permittivity and its slope in the strain. Their dipoles take the band edge's own slope, in place of the program's estimated offset.", "known_error": "Against measurements, and as a share of their mean size, HSE06 missed the volumes of 12 dopants in Si, Ge, GaAs and diamond by 20% on average, the pressure shifts of 16 levels in Si, Ge, GaAs and InP by 19%, and the traceless dipoles of 6 defects in Si and diamond by 26%, with every clear sign right. Most of those levels' shifts are largely the band's own. No other host was checked, and so no oxide or nitride.", "definitions": "Strain and stress are positive in tension. The conventional cell's a lies along x and its b in the plane of x and y, and tensors are listed as xx, yy, zz, yz, xz and xy. The elastic dipole is minus the formation energy's slope in the strain, with the atoms' chemical potentials fixed. The relaxation volume is that energy's slope in the pressure, where 1 Å³ is 6.24 meV/GPa. It's the crystal's change of volume at a fixed number of sites. An atom's listed neighbours are only its nearest, and may leave out bonds that are over about a tenth longer. A charged defect's values depend on where its electrons go, and have the Fermi level tied to the valence band's top unless they name the conduction band. Where a strain splits either edge, dipoles and slopes take its mean, while the series takes the highest valence state and the lowest conduction one. Under biaxial strain the crystal is a film on the named plane with a free face, and under uniaxial stress a bar along the named direction with free sides, both by linear elasticity. Slopes are for the printed orientation under each equivalent plane or direction. The series takes at each sign the one that lowers the energy most, as if the defect could turn. Each charge is oriented and turned by itself, so the difference of two charges' printed slopes needn't be a level's. The values hold only for the printed form and its copies under the host's symmetry. Any form on an unlike site or along an unlike bond wasn't strained, though it can lie close in energy and have slopes of the other sign.", "notes": ["By the search it can also take the charge +4 and +6, at which it wasn't strained.", "All the methods share a supercell and k-point that needn't have the host's symmetry. Where an unpaired electron has nearly equal orbitals to choose from, that can pick one or turn the dipole."], "host_crystal": {"space_group": "P4_2/mnm", "a_b_c_Å": {"HSE06": [4.755, 4.755, 3.188], "DD-r²SCAN": [4.721, 4.721, 3.172], "r²SCAN": [4.76, 4.76, 3.201]}, "volume_per_atom_Å3": {"HSE06": 12.01, "DD-r²SCAN": 11.78, "r²SCAN": 12.08}, "bulk_modulus_GPa": {"HSE06": 206, "DD-r²SCAN": 227, "r²SCAN": 203}, "elastic_constants_in_HSE06_GPa": {"C11": 259, "C12": 173, "C13": 155, "C33": 454, "C44": 101, "C66": 206}, "band_gap_eV": {"HSE06": 2.94, "DD-r²SCAN": 4.32, "r²SCAN": 1.78}, "gap_under_pressure_meV_per_GPa": {"HSE06": 55.0, "DD-r²SCAN": 53.7, "r²SCAN": 53.5, "G₀W₀": 69.0}, "dipole_to_add_per_unit_charge_for_the_conduction_band_in_HSE06_eV": [10.5, 10.5, 15.2, 0.0, 0.0, 0.0]}, "states": [{"charge": 2, "net_spin_μB": 0, "structure_in_HSE06": {"point_group_within_0.1_Å": "1", "in_words": "One C lies between the sites, with 2 O at 1.26 to 1.30 Å and 1 Sn at 2.09 Å. One Sn lies between the sites, with 1 O at 2.01 Å, 1 C at 2.09 Å and 2 O at 2.23 to 2.31 Å. A site of Sn, which in the perfect crystal has 6 neighbours at a mean 2.06 Å, is empty, with 5 O at 1.98 to 2.21 Å from its middle. A site of O, which in the perfect crystal has 3 neighbours at a mean 2.06 Å, is empty, with 2 Sn at 2.20 to 2.21 Å from its middle. The host's other largest moves are O by 0.58 Å and O by 0.38 Å.", "nearest_atoms_Å": ["Sn -0.49 0.04 -0.34", "C 1.31 -0.58 0.52", "O 1.88 -1.66 0.17", "O 1.65 0.06 1.59", "O -0.66 -1.38 -1.75", "O -0.71 -1.29 1.53", "O 1.10 0.60 -1.80", "Sn -2.17 1.99 1.58", "Sn -2.16 2.01 -1.77"]}, "Bader_charges_and_volumes_in_HSE06": "C +1.35 e and 5.3 Å³; Sn +1.44 e and 17.9 Å³; the perfect host's O -1.32 e and 13.1 Å³; the perfect host's Sn +2.64 e and 9.8 Å³", "elastic_dipole_eV": {"HSE06": [7.7, 3.4, 18.9, -4.3, 2.5, -3.4], "DD-r²SCAN": [7.6, 3.1, 18.8, -4.7, 3.0, -3.5], "r²SCAN": [7.1, 2.9, 18.3, -4.4, 2.7, -3.2]}, "relaxation_volume_Å3": {"HSE06": 6.1, "DD-r²SCAN": 5.5, "r²SCAN": 5.8}, "relaxation_volume_with_the_Fermi_level_at_the_conduction_band_Å3": {"HSE06": 23.7, "DD-r²SCAN": 22.7, "r²SCAN": 23.0}, "slopes_of_the_formation_energy": {"meV_per_%_of_biaxial_strain": {"(0 0 1)": {"HSE06": 19, "DD-r²SCAN": 24, "r²SCAN": 27}}, "meV_per_%_of_strain_under_uniaxial_stress": {"[1 0 0]": {"HSE06": -30, "DD-r²SCAN": -32, "r²SCAN": -27}, "[0 1 0]": {"HSE06": 38, "DD-r²SCAN": 41, "r²SCAN": 38}}}}, {"charge": -1, "net_spin_μB": 1, "structure_in_HSE06": {"point_group_within_0.04_Å": "mm2", "in_words": "One C has 3 Sn at 2.06 to 2.08 Å, and lies on a site of O, which in the perfect crystal has 3 neighbours at a mean 2.06 Å. The largest moments, in μB, are 0.70 on C.", "nearest_atoms_Å": ["C 0.00 0.00 0.00", "Sn -1.46 -1.45 0.00", "Sn 0.94 0.94 -1.59", "Sn 0.94 0.94 1.59"]}, "Bader_charges_and_volumes_in_HSE06": "C -1.23 e and 15.0 Å³", "elastic_dipole_eV": {"HSE06": [10.1, 10.1, 11.7, 0.0, 0.0, 0.1], "DD-r²SCAN": [10.9, 10.9, 12.2, 0.0, 0.0, 0.4], "r²SCAN": [10.1, 10.1, 11.4, 0.0, 0.0, 0.2]}, "relaxation_volume_Å3": {"HSE06": 8.1, "DD-r²SCAN": 7.9, "r²SCAN": 8.2}, "relaxation_volume_with_the_Fermi_level_at_the_conduction_band_Å3": {"HSE06": -0.7, "DD-r²SCAN": -0.7, "r²SCAN": -0.4}, "slopes_of_the_formation_energy": {"meV_per_%_of_biaxial_strain": {"(0 0 1)": {"HSE06": -122, "DD-r²SCAN": -134, "r²SCAN": -123}}, "meV_per_%_of_strain_under_uniaxial_stress": {"[1 0 0], [0 1 0]": {"HSE06": -25, "DD-r²SCAN": -27, "r²SCAN": -25}}}}], "levels": [{"transition": "(+2/-1)", "above_the_valence_band_eV": {"HSE06": 2.51, "DD-r²SCAN": 2.96, "r²SCAN": 1.52}, "growth_of_its_distance_from_the_valence_band_meV_per_GPa": {"HSE06": 4, "DD-r²SCAN": 5, "r²SCAN": 5}, "growth_of_its_distance_from_the_conduction_band_meV_per_GPa": {"HSE06": 51, "DD-r²SCAN": 49, "r²SCAN": 49}}], "agreement_of_the_methods": "Each of the defect's volumes and slopes has 3 methods. Of the 11 that aren't close to zero, they agree on every sign, and their range is a median 9% of the largest size. They agree on the order of the charges' volumes.", "series_in_HSE06": {"hydrostatic_pressure": {"volume_change_%": [-1.5, 0.0, 1.5], "pressure_GPa": [3.22, 0.0, -2.96], "band_gap_eV": [3.117, 2.944, 2.778], "charge_+2": {"change_in_formation_energy_meV": [111, 0, -124], "the_same_at_the_conduction_band_meV": [457, 0, -456], "mean_distance_from_C_to_its_2_nearest_O_Å": [1.279, 1.279, 1.279]}, "charge_-1": {"change_in_formation_energy_meV": [158, 0, -155], "mean_distance_from_C_to_its_3_nearest_Sn_Å": [2.06, 2.07, 2.08]}, "(+2/-1)_above_the_valence_band_eV": [2.528, 2.512, 2.502]}, "biaxial_strain_on_(0 0 1)": {"strain_%": [-2.0, -1.0, 0.0, 1.0, 2.0], "stress_GPa": [-6.99, -3.38, 0.0, 3.14, 6.02], "volume_change_per_unit_strain": 1.32, "band_gap_eV": [3.184, 3.058, 2.944, 2.844, 2.76], "rise_of_the_valence_top_beyond_its_mean_slope_meV": [-8, -2, 0, -2, -9], "charge_+2": {"change_in_formation_energy_meV": [-84, -29, 0, 5, -16], "the_same_at_the_conduction_band_meV": [395, 198, 0, -196, -385], "mean_distance_from_C_to_its_2_nearest_O_Å": [1.278, 1.279, 1.279, 1.28, 1.281]}, "charge_-1": {"change_in_formation_energy_meV": [263, 128, 0, -118, -226], "mean_distance_from_C_to_its_3_nearest_Sn_Å": [2.056, 2.063, 2.07, 2.077, 2.084]}, "(+2/-1)_above_the_valence_band_eV": [2.628, 2.564, 2.512, 2.471, 2.442]}, "uniaxial_stress_along_[1 0 0]_unless_another_is_named": {"strain_%": [-1.0, 0.0, 1.0], "stress_GPa": [-1.34, 0.0, 1.36], "volume_change_per_unit_strain": 0.27, "band_gap_eV": [2.968, 2.944, 2.923], "charge_+2": {"direction": ["[0 1 0]", null, "[1 0 0]"], "change_in_formation_energy_meV": [-43, 0, -36], "the_same_at_the_conduction_band_meV": [5, 0, -78], "mean_distance_from_C_to_its_2_nearest_O_Å": [1.279, 1.279, 1.279]}, "charge_-1": {"change_in_formation_energy_meV": [27, 0, -24], "mean_distance_from_C_to_its_3_nearest_Sn_Å": [2.069, 2.07, 2.072]}, "(+2/-1)_above_the_valence_band_eV": [2.535, 2.512, 2.516]}}, "run_times": ["HSE06 relaxation and search for lower states of the perfect supercell, in the DFT code (120 atoms): 27 s on one H200.", "HSE06 relaxation and search for lower states, in the DFT code (120 atoms): 24 s on one H200.", "HSE06 relaxations and searches for lower states under strain of the perfect supercell, in the DFT code, 3 runs (120 atoms): 38 to 43 s each on one H200.", "HSE06 relaxations and searches for lower states under strain of the perfect supercell, in the DFT code (120 atoms): 67 s on one H100.", "HSE06 relaxations and searches for lower states under strain, in the DFT code, 2 runs (120 atoms): 123 to 153 s each on one H200.", "HSE06 relaxation and search for lower states, in the DFT code (120 atoms): 29 s on one H100.", "DD-r²SCAN relaxation and search for lower states of the perfect supercell, in the DFT code (120 atoms): 31 s on one H200.", "DD-r²SCAN relaxation and search for lower states, in the DFT code, 2 runs (120 atoms): 27 to 40 s each on one H200.", "r²SCAN relaxation and search for lower states of the perfect supercell, in the DFT code (120 atoms): 69 s on 8 vCPUs (AMD EPYC).", "r²SCAN relaxation and search for lower states, in the DFT code, 2 runs (120 atoms): 156 to 186 s each on 8 vCPUs (AMD EPYC)."]}